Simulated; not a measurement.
{"series": "Ordered monolayers: R–PO(OH)₂ → RPO₃H* + ½ H₂; bare Cu(110); 3.19 molecules per nm²", "what_changes": "the tail", "about": "These values are gathered from the members' own records, and the series may have further members that aren't given here. A pair of members is compared in the methods that have both. The methods disagree on it if two put it in opposite orders, each by more than any stated margin, and it's otherwise too close to tell if one is within that margin. Signs are counted likewise. A percentage is null where the mean size is within the margin. Agreement between methods doesn't show that they're right.", "quantities": [{"quantity": "the energy of the equation, per molecule, in eV", "methods_and_checks": ["Plane-wave PAW DFT in VASP 6.6.1, at 0 K with no vibrations. rev-vdW-DF2 relaxed the structures, and r²SCAN+rVV10, optB88-vdW and BEEF-vdW are single points on those. This slab is thin: in single points with six more planes, two layers bound about 0.05 eV (2 to 5%) more weakly, and their changes of work function were up to 0.1 eV more negative, which is a third of the smaller. These calculations missed our marks against measured monolayers, as their changes of work function are off by 69 to 87%, mostly too negative, and their energies are unchecked. A second, harder search of 55 random layers found a packing over 0.1 eV lower for 3 of them, by up to 0.3 eV (16%). It moved their changes of work function, which depend strongly on the packing, by about 0.14 eV (12%) on average, and by up to 1.6 eV."], "members": [{"member": "R = butyl", "rev-vdW-DF2": -2.12, "r²SCAN+rVV10": -2.53, "optB88-vdW": -2.34, "BEEF-vdW": -1.57}, {"member": "R = phenyl", "rev-vdW-DF2": -2.12, "r²SCAN+rVV10": -2.5, "optB88-vdW": -2.34, "BEEF-vdW": -1.65}, {"member": "R = octyl", "rev-vdW-DF2": -2.35, "r²SCAN+rVV10": -2.73, "optB88-vdW": -2.68, "BEEF-vdW": -1.8}, {"member": "R = 1H,1H,2H,2H-perfluorodecyl", "rev-vdW-DF2": -2.54, "r²SCAN+rVV10": -3.11, "optB88-vdW": -3.12, "BEEF-vdW": -2.31}, {"member": "R = dodecyl", "rev-vdW-DF2": -2.69, "r²SCAN+rVV10": -3.08, "optB88-vdW": -3.14, "BEEF-vdW": -2.18}, {"member": "R = octadecyl", "rev-vdW-DF2": -3.16, "r²SCAN+rVV10": -3.5, "optB88-vdW": -3.86, "BEEF-vdW": -2.52}], "agreement": {"margin": 0.1, "all methods": {"on_each_member's_sign": {"agree": 6, "disagree": 0}, "on_each_pair's_order": {"agree": 13, "disagree": 1, "too_close_to_tell": 1}}, "r²SCAN+rVV10 against rev-vdW-DF2": {"on_each_member's_sign": {"agree": 6, "disagree": 0}, "on_each_pair's_order": {"agree": 13, "disagree": 0, "too_close_to_tell": 2}, "mean_difference": -0.412, "mean_absolute_difference_as_percent_of_the_mean_size": 16.5, "mean_absolute_difference_in_changes_between_members_as_percent_of_their_mean_size": 17.6}, "optB88-vdW against rev-vdW-DF2": {"on_each_member's_sign": {"agree": 6, "disagree": 0}, "on_each_pair's_order": {"agree": 13, "disagree": 0, "too_close_to_tell": 2}, "mean_difference": -0.417, "mean_absolute_difference_as_percent_of_the_mean_size": 16.7, "mean_absolute_difference_in_changes_between_members_as_percent_of_their_mean_size": 50.7}, "BEEF-vdW against rev-vdW-DF2": {"on_each_member's_sign": {"agree": 6, "disagree": 0}, "on_each_pair's_order": {"agree": 13, "disagree": 1, "too_close_to_tell": 1}, "mean_difference": 0.492, "mean_absolute_difference_as_percent_of_the_mean_size": 19.7, "mean_absolute_difference_in_changes_between_members_as_percent_of_their_mean_size": 32.8}}}, {"quantity": "the change of work function, in eV", "methods_and_checks": ["Plane-wave PAW DFT in VASP 6.6.1, at 0 K with no vibrations. rev-vdW-DF2 relaxed the structures, and r²SCAN+rVV10, optB88-vdW and BEEF-vdW are single points on those. This slab is thin: in single points with six more planes, two layers bound about 0.05 eV (2 to 5%) more weakly, and their changes of work function were up to 0.1 eV more negative, which is a third of the smaller. These calculations missed our marks against measured monolayers, as their changes of work function are off by 69 to 87%, mostly too negative, and their energies are unchecked. A second, harder search of 55 random layers found a packing over 0.1 eV lower for 3 of them, by up to 0.3 eV (16%). It moved their changes of work function, which depend strongly on the packing, by about 0.14 eV (12%) on average, and by up to 1.6 eV."], "members": [{"member": "R = butyl", "rev-vdW-DF2": -0.95, "r²SCAN+rVV10": -0.94, "optB88-vdW": -0.93, "BEEF-vdW": -0.81}, {"member": "R = phenyl", "rev-vdW-DF2": -1.2, "r²SCAN+rVV10": -1.19, "optB88-vdW": -1.16, "BEEF-vdW": -1.04}, {"member": "R = octyl", "rev-vdW-DF2": -1.14, "r²SCAN+rVV10": -1.12, "optB88-vdW": -1.1, "BEEF-vdW": -0.99}, {"member": "R = 1H,1H,2H,2H-perfluorodecyl", "rev-vdW-DF2": 0.22, "r²SCAN+rVV10": 0.25, "optB88-vdW": 0.23, "BEEF-vdW": 0.37}, {"member": "R = dodecyl", "rev-vdW-DF2": -1.14, "r²SCAN+rVV10": -1.12, "optB88-vdW": -1.12, "BEEF-vdW": -0.99}, {"member": "R = octadecyl", "rev-vdW-DF2": -1.06, "r²SCAN+rVV10": -1.04, "optB88-vdW": -1.04, "BEEF-vdW": -0.91}], "agreement": {"margin": 0.3, "all methods": {"on_each_member's_sign": {"agree": 5, "disagree": 0, "too_close_to_tell": 1}, "on_each_pair's_order": {"agree": 5, "disagree": 0, "too_close_to_tell": 10}}, "r²SCAN+rVV10 against rev-vdW-DF2": {"on_each_member's_sign": {"agree": 5, "disagree": 0, "too_close_to_tell": 1}, "on_each_pair's_order": {"agree": 5, "disagree": 0, "too_close_to_tell": 10}, "mean_difference": 0.0183, "mean_absolute_difference_as_percent_of_the_mean_size": 1.9, "mean_absolute_difference_in_changes_between_members_as_percent_of_their_mean_size": 1.7}, "optB88-vdW against rev-vdW-DF2": {"on_each_member's_sign": {"agree": 5, "disagree": 0, "too_close_to_tell": 1}, "on_each_pair's_order": {"agree": 5, "disagree": 0, "too_close_to_tell": 10}, "mean_difference": 0.025, "mean_absolute_difference_as_percent_of_the_mean_size": 2.6, "mean_absolute_difference_in_changes_between_members_as_percent_of_their_mean_size": 2.7}, "BEEF-vdW against rev-vdW-DF2": {"on_each_member's_sign": {"agree": 5, "disagree": 0, "too_close_to_tell": 1}, "on_each_pair's_order": {"agree": 5, "disagree": 0, "too_close_to_tell": 10}, "mean_difference": 0.15, "mean_absolute_difference_as_percent_of_the_mean_size": 15.8, "mean_absolute_difference_in_changes_between_members_as_percent_of_their_mean_size": 1.3}}}]}